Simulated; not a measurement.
{"series": "Reactions of IrCl3 in the gas: insertion at Ir–Cl", "what_changes": "the other molecule", "about": "These values are gathered from the members' own records, and the series may have further members that aren't given here. A pair of members is compared in the methods that have both. The methods disagree on it if two put it in opposite orders, each by more than any stated margin, and it's otherwise too close to tell if one is within that margin. Signs are counted likewise. A percentage is null where the mean size is within the margin. Agreement between methods doesn't show that they're right.", "quantities": [{"quantity": "the reaction's enthalpy at 298 K, in kJ/mol", "methods_and_checks": ["Single points in def2-TZVPD in PySCF, on ωB97X-D3(BJ) structures (or in a few cases ωB97X-V's) that the learned potential OrbMol-v2 proposed, with harmonic thermal terms. Each is one reaction of free molecules in the gas, which was listed by rule, and the pair may react faster in another way. Against measurements on small molecules, ωB97M-V missed three of our five marks. Its reaction enthalpies are off by 7 kJ/mol on average (8%) in 27 cases with no transition metal, which passed, and by 20 (24%) in 14 with one, which missed. Its 16 rates of abstraction are off threefold on average, which passed. Its 12 other rates are off twentyfold, and their changes between like cases by 106%, which missed. The worst are its only two of transition metals: Ti(NMe2)4 with NH3 is ten million times too slow, for no known reason, and Fe(CO)4 with H2, which changes spin, 20,000 times too fast. Its 20 activation energies are off by 7 kJ/mol (42%), which missed. In that order CCSD(T), which lacks that Ti case, is off by 6%, 16%, elevenfold, eightfold and 21%. Four more cases have no calculated rate. Nearly all the rates are of silanes and germanes, and none is of Mo, W, Ru, Rh or Ir, nor of an exchange between centres, a silylation, an addition to an oxo or a transfer of O."], "members": [{"member": "IrCl3 + SiCl2 → Ir(SiCl3)Cl2 (IrCl3 as a triplet) (Ir(SiCl3)Cl2 as a triplet)", "note": "Its own record has doubts.", "ωB97M-V": -314.1, "PW6B95-D3(BJ)": -312.3, "PBE0-D3(BJ)": -324.1, "r²SCAN-D4": -326.0}, {"member": "IrCl3 + SiF2 → Ir(SiClF2)Cl2 (IrCl3 as a triplet) (Ir(SiClF2)Cl2 as a triplet)", "note": "Its own record has doubts.", "ωB97M-V": -311.5, "PW6B95-D3(BJ)": -312.5, "PBE0-D3(BJ)": -324.7, "r²SCAN-D4": -334.5}, {"member": "IrCl3 + SiH2 → Ir(SiH2Cl)Cl2 (IrCl3 as a triplet) (Ir(SiH2Cl)Cl2 as a triplet)", "note": "Its own record has doubts.", "ωB97M-V": -409.1, "PW6B95-D3(BJ)": -411.7, "PBE0-D3(BJ)": -420.8, "r²SCAN-D4": -424.7}], "agreement": {"margin": 4.0, "all methods": {"on_each_member's_sign": {"agree": 3, "disagree": 0}, "on_each_pair's_order": {"agree": 2, "disagree": 0, "too_close_to_tell": 1}}, "PW6B95-D3(BJ) against ωB97M-V": {"on_each_member's_sign": {"agree": 3, "disagree": 0}, "on_each_pair's_order": {"agree": 2, "disagree": 0, "too_close_to_tell": 1}, "mean_difference": -0.6, "mean_absolute_difference_as_percent_of_the_mean_size": 0.5, "mean_absolute_difference_in_changes_between_members_as_percent_of_their_mean_size": 4.5}, "PBE0-D3(BJ) against ωB97M-V": {"on_each_member's_sign": {"agree": 3, "disagree": 0}, "on_each_pair's_order": {"agree": 2, "disagree": 0, "too_close_to_tell": 1}, "mean_difference": -11.6, "mean_absolute_difference_as_percent_of_the_mean_size": 3.4, "mean_absolute_difference_in_changes_between_members_as_percent_of_their_mean_size": 3.3}, "r²SCAN-D4 against ωB97M-V": {"on_each_member's_sign": {"agree": 3, "disagree": 0}, "on_each_pair's_order": {"agree": 2, "disagree": 0, "too_close_to_tell": 1}, "mean_difference": -16.8, "mean_absolute_difference_as_percent_of_the_mean_size": 4.9, "mean_absolute_difference_in_changes_between_members_as_percent_of_their_mean_size": 11.4}}}]}